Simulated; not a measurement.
{"series": "Local modes of Ca_Al–H_i(+1) across hosts", "what_changes": "the host", "about": "These values are gathered from the members' own records, and the series may have further members that aren't given here. A pair of members is compared in the methods that have both. The methods disagree on it if two put it in opposite orders, each by more than any stated margin, and it's otherwise too close to tell if one is within that margin. Signs are counted likewise. A percentage is null where the mean size is within the margin. Agreement between methods doesn't show that they're right.", "quantities": [{"quantity": "the harmonic wavenumber of the highest local vibrational mode of the defect's light atoms and their neighbours, in cm⁻¹", "methods_and_checks": ["Plane-wave PAW DFT in VASP, by finite displacements, in cells of 64 to 224 sites. Each method relaxes the defect itself, on one fixed lattice. A mode counts as local only outside the host's phonon bands, so a defect with none may still vibrate faster than one whose mode lies in a gap between them. Another method's value is for the mode that is highest in r²SCAN, though it may not be that method's own highest. It's r²SCAN's value times their ratio, which may be from a smaller cell or fewer k-points. A small v is a vacancy. For modes of H, r²SCAN passed a check against 43 measured lines, mostly stretches, in Si, Ge, III–V and II–VI compounds and oxides. Taking the anharmonic fundamental where one is given, it was 3.3% off on average and 12% at worst, and its changes between defects in one host were 15% off, with the right sign in all 61 that were over 3%. Ten of those stretches have only a harmonic value, which was 5% too high on average. With the same anharmonic shifts, HSE06 was about 4% off (mostly too high), PBEsol 6% (mostly too low) and RPBE 3%."], "members": [{"member": "wurtzite AlN", "note": "In r²SCAN it lies 272% above the host's phonon bands. The light atom with the largest share is H (94%), which is nearest to N at 1.02 Å.", "r²SCAN": 3339.0, "HSE06": 3374.0, "RPBE": 3237.0}, {"member": "α-Al₂O₃", "note": "In r²SCAN it lies 260% above the host's phonon bands. The light atom with the largest share is H (94%), which is nearest to O at 0.99 Å and Ca at 2.14 Å.", "r²SCAN": 3157.0, "HSE06": 3256.0, "PBEsol": 2823.0, "RPBE": 3007.0}], "agreement": {"margin": 10.0, "all methods": {"on_each_member's_sign": {"agree": 2, "disagree": 0}, "on_each_pair's_order": {"agree": 1, "disagree": 0}}, "HSE06 against r²SCAN": {"on_each_member's_sign": {"agree": 2, "disagree": 0}, "on_each_pair's_order": {"agree": 1, "disagree": 0}, "mean_difference": 67.0, "mean_absolute_difference_as_percent_of_the_mean_size": 2.1, "mean_absolute_difference_in_changes_between_members_as_percent_of_their_mean_size": 35.2}, "RPBE against r²SCAN": {"on_each_member's_sign": {"agree": 2, "disagree": 0}, "on_each_pair's_order": {"agree": 1, "disagree": 0}, "mean_difference": -126.0, "mean_absolute_difference_as_percent_of_the_mean_size": 3.9, "mean_absolute_difference_in_changes_between_members_as_percent_of_their_mean_size": 26.4}}}]}